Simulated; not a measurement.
{"material": "P-31m Ta₂N(0001) on P6₃/mmc Sc₂O₂S(0001)", "family": "metals on semiconductors and insulators", "design": {"substrate": "Sc2O2S", "film": "Ta2N", "fit": 1}, "method": "One abrupt interface between two stoichiometric slabs in vacuum, at 0 K, with the film strained to the substrate. Indices are on the axes of each space group's standard setting. Each crystal was relaxed beforehand in r²SCAN+rVV10 in VASP. The learned potential PET-MAD ranked its faces and endings, and with D3 chose the arrangement, and but for magnetic metals and some other magnets set the film's thinning and inner displacements and each slab's far face, which DFT holds as they are. r²SCAN+rVV10 in our DFT code (PAW, 480 eV, dipole correction) relaxed up to 6 Å on each side of the interface, and the same atoms of each slab alone, for up to three pairs of endings. The values are those of the pair with the highest work of separation less the cost of its two cuts, which is the potential's less what the bare slabs gain in DFT. Band edges are those of the unstrained bulk crystals in HSE06, plus any spin–orbit shift from r²SCAN in VASP, lined up by the atoms' potentials in each slab's middle, and followed to the interface along any field there.", "check_against_measurements": {"summary": "The barriers were compared with published measurements on 249 pairs, whatever face was measured and with a pair's two barriers related by its measured gap, and were 0.45 eV off for electrons and 0.53 for holes (root mean square), with the largest misses on wide gaps. Their differences between two substrates under one metal beat predicting none, though for electrons only narrowly without the gaps of over 5 eV, but those between two metals on one substrate didn't: they were 0.44 eV off against 0.38, though 70% of those measured at 0.2 eV or more had the right sign. The works were compared with those of 62 pairs, mostly from liquid drops on ceramics or glass and then raised by 28% (the median by which the solid metals' calculated surface energies exceed their liquids' measured surface tensions), and were 0.76 J/m² too high on average, most of all on nitrides, SiC and diamond, and their differences were worse than predicting none (1.04 against 0.54 J/m²). The dipole is unchecked. Where two metals' barriers were calculated to differ by 0.65 eV or more, the measured difference was typically a third of that, so a ranking of metals is the calculation's, and may not hold in real contacts. The 25 electron barriers that were calculated at 0.6 eV or less, with 1.5 eV or more for holes, were 0.5 eV too low on average. About a fifth of the library was added after this comparison: most of its magnets, ordered alloys and semimetals, every crystal of over 24 atoms, and those with Pr, Nd or a noble gas. Eleven electron barriers with those metals, seven of them Cr's, were then 0.77 eV off, or 0.43 without Cr on BN, which was 2.2 eV too low. Three more were stopped unfinished.", "properties": {"electron barrier": {"bar": "missed, with an error in a change of substrate of 0.63 eV, against a bar of 0.40 and 1.31 for predicting no change", "least_change_taken_as_resolved": "0.65 eV"}, "hole barrier": {"bar": "missed, with an error in a change of substrate of 0.80 eV, against a bar of 0.40 and 1.71 for predicting no change", "least_change_taken_as_resolved": "0.8 eV"}}, "failed": {"a barrier's change between two metals on one substrate": "an error of 0.44 eV, against a bar of 0.40 and 0.38 for predicting no change", "work of separation": "an error in a change of 1.04 J/m², against a bar of 0.45 and 0.54 for predicting no change"}}, "known_limit": "Against measurements of liquid metals on crystals with a gap, this method's works of separation did worse than predicting no change. They are those of ideal, clean faces, and can be many times the measured ones, above all on diamond, SiC and nitrides.", "warnings": ["Nothing tests how far the two crystals would react in time, or whether this interface could be grown. Other faces, endings or oxygen contents can give very different values."], "substrate": {"formula": "Sc2O2S", "space_group": "P6_3/mmc", "lattice_lengths_A": [3.527, 3.527, 12.538], "face": "(0001)", "cells_in_the_ending": 1, "outer_planes_before_relaxing": "O, Sc at 0.5 Å, S at 2.3 Å", "on_the_relaxed_bare_face": "each element's outermost atom lies at a depth of 0.0 Å for O, 0.6 Å for Sc and 2.4 Å for S", "hse06_gap_eV": 3.24, "r2scan_rvv10_gap_without_spin_orbit_coupling_eV": 2.39, "spin_orbit_coupling_included": false, "bare_ionisation_energy_eV": 6.01, "bare_electron_affinity_eV": 2.77}, "film": {"formula": "Ta2N", "space_group": "P-31m", "lattice_lengths_A": [5.279, 5.279, 4.923], "face": "(0001)", "cells_in_the_ending": 1, "outer_planes_before_relaxing": "Ta₃, N at 1.2 Å, Ta₃ at 2.4 Å", "on_the_relaxed_bare_face": "each element's outermost atom lies at a depth of 0.0 Å for Ta and 1.1 Å for N", "note": "The lattice lengths are the unstrained crystal's, and the bare levels the strained film's.", "bare_work_function_eV": 4.89}, "fit": "3 cells of Ta₂N(0001) on 7 of Sc₂O₂S(0001), with [10-10] along [5-4-10], in 75.4 Å² and 186 atoms; the film is strained by +2.1% and +2.1% in the plane and −2.2% along its normal", "values": {"electron_barrier_eV": 0.67, "hole_barrier_eV": 2.57, "work_of_separation_J_per_m2": 2.03, "shortest_distance_across_A": 2.05, "interface_dipole_eV": 1.45}, "standard_errors": {}, "definitions": {"electron_barrier_eV": "The substrate's conduction edge less the Fermi level.", "hole_barrier_eV": "The Fermi level less the substrate's valence edge.", "work_of_separation_J_per_m2": "The energy to part the interface into two relaxed slabs, with the film still strained.", "shortest_distance_across_A": "The shortest distance between an atom of the substrate and one of the film.", "interface_dipole_eV": "How far joining raises the film's levels against the substrate's, from where a common vacuum level puts them."}, "search": ["the learned potential PET-MAD, with D3's dispersion, relaxed 64 placings of 3 pairs of endings, and has a work of separation of 2.64 J/m² for this one", "Sc₂O₂S ends, before relaxing and in one cell of its face, in O, Sc at 0.5 Å, S at 2.3 Å", "Ta₂N ends, before relaxing and in one cell of its face, in Ta₃, N at 1.2 Å, Ta₃ at 2.4 Å"], "other_endings": ["in the same DFT with Ta₂N ending in N, Ta₃ at 1.2 Å, N at 2.5 Å (the cut goes through a plane of N₂, and leaves it partly filled, with N), which ranks 0.32 J/m² behind: electron barrier 0.72 eV, hole barrier 2.53 eV, dipole +1.33 eV and work of separation 1.51 J/m², with a bare work function of 4.81 eV for Ta₂N and Ta–O nearest across (its joined cell's furthest atom, of O, moved 1.64 Å; less sure, for a rearranged joined cell)"], "bonding": "shortest distance across 2.05 Å (Ta–O, the film's atom first); contacts within 1.17 times their covalent radii and 0.7 Å of both atoms' shortest: Ta–O 15.9 per nm² at 2.05–2.38 Å, Ta–Sc 8.0 per nm² at 2.83–2.96 Å", "structure": {"cell_A": [[-1.764, 9.164, 0.0], [-7.055, -6.11, 0.0], [0.0, 0.0, 46.08]], "symbols": "O Sc S Sc O O Sc S Sc O O Sc S Sc O O Sc S Sc O O Sc S Sc O O Sc S Sc O O Sc S Sc O O Sc S Sc O O Sc S Sc O O Sc S Sc O O Sc S Sc O O Sc S Sc O O Sc S Sc O O Sc S Sc O O Sc S Sc O O Sc S Sc O O Sc S Sc O O Sc S Sc O O Sc S Sc O O Sc S Sc O O Sc S Sc O N N Ta Ta Ta N Ta Ta Ta N N Ta Ta Ta N Ta Ta Ta N N Ta Ta Ta N Ta Ta Ta N N Ta Ta Ta N Ta Ta Ta N N Ta Ta Ta N Ta Ta Ta N N Ta Ta Ta N Ta Ta Ta N N Ta Ta Ta N Ta Ta Ta N N Ta Ta Ta N Ta Ta Ta N N Ta Ta Ta N Ta Ta Ta", "substrate_atoms": 105, "positions_from_the_learned_potential_A": [[-5.29, -1.02, 7.0], [-3.53, -2.04, 7.57], [-5.3, -3.06, 9.36], [-3.53, -2.04, 11.15], [-5.3, -1.02, 11.66], [-3.53, -2.04, 13.29], [-5.29, -1.02, 13.82], [-5.29, -3.05, 15.61], [-5.29, -1.02, 17.4], [-3.53, -2.04, 17.92], [-5.3, -1.01, 19.58], [-3.53, -2.03, 20.03], [-5.36, -3.05, 21.82], [-3.53, -2.04, 23.42], [-5.13, -1.0, 24.07], [-7.06, 2.04, 7.0], [-5.3, 1.02, 7.57], [-7.06, -0.0, 9.36], [-5.29, 1.02, 11.15], [-7.06, 2.04, 11.66], [-5.29, 1.02, 13.29], [-7.05, 2.04, 13.82], [-7.05, -0.0, 15.61], [-7.05, 2.04, 17.4], [-5.29, 1.02, 17.92], [-7.05, 2.04, 19.59], [-5.28, 1.02, 20.02], [-7.1, 0.01, 21.89], [-5.34, 0.94, 23.51], [-7.06, 2.03, 24.54], [-3.53, 2.04, 7.0], [-1.77, 1.02, 7.57], [-3.53, -0.0, 9.36], [-1.77, 1.02, 11.15], [-3.53, 2.04, 11.66], [-1.76, 1.02, 13.29], [-3.53, 2.04, 13.82], [-3.53, -0.0, 15.61], [-3.53, 2.04, 17.4], [-1.76, 1.02, 17.92], [-3.51, 2.06, 19.59], [-1.78, 1.02, 20.04], [-3.49, 0.06, 21.82], [-1.61, 0.96, 23.73], [-3.78, 1.85, 24.52], [-5.29, 5.09, 7.0], [-3.53, 4.07, 7.57], [-5.3, 3.05, 9.36], [-3.53, 4.07, 11.15], [-5.3, 5.09, 11.66], [-3.53, 4.07, 13.29], [-5.29, 5.09, 13.82], [-5.29, 3.05, 15.61], [-5.29, 5.09, 17.4], [-3.53, 4.07, 17.92], [-5.29, 5.08, 19.58], [-3.52, 4.08, 20.04], [-5.28, 3.01, 21.89], [-3.66, 3.97, 23.73], [-5.39, 5.21, 24.07], [-7.06, -4.07, 7.0], [-7.06, 4.07, 7.57], [-0.0, -0.0, 9.36], [-7.06, 4.07, 11.15], [-7.06, -4.07, 11.66], [-7.05, 4.07, 13.29], [-7.05, -4.07, 13.82], [0.0, 0.0, 15.61], [-7.05, -4.07, 17.4], [-7.05, 4.07, 17.92], [-7.08, -4.07, 19.59], [-7.06, 4.09, 20.02], [-7.02, -6.08, 21.89], [-6.96, 4.06, 23.52], [-6.77, -4.2, 24.52], [-1.77, 5.09, 7.0], [-7.06, -2.04, 7.57], [-1.77, 3.05, 9.36], [-7.06, -2.04, 11.15], [-1.77, 5.09, 11.66], [-7.05, -2.04, 13.29], [-1.76, 5.09, 13.82], [-1.76, 3.05, 15.61], [-1.76, 5.09, 17.4], [-7.05, -2.04, 17.92], [-1.75, 5.07, 19.59], [-7.05, -2.04, 20.04], [-1.77, 3.05, 22.13], [-7.07, -1.88, 23.73], [-1.79, 5.41, 24.53], [-1.77, -1.02, 7.0], [-1.77, 7.13, 7.57], [-3.53, 6.11, 9.36], [-1.77, 7.13, 11.15], [-1.77, -1.02, 11.66], [-1.76, 7.13, 13.29], [-1.76, -1.02, 13.82], [-3.53, 6.11, 15.61], [-1.76, -1.02, 17.4], [-1.76, 7.13, 17.92], [-1.75, -1.01, 19.58], [-1.77, 7.12, 20.02], [-3.5, 6.05, 21.82], [-1.8, 7.21, 23.51], [-1.82, -1.17, 24.07], [-2.35, 6.1, 39.08], [-1.17, -0.0, 39.08], [-0.56, 1.66, 38.2], [-2.93, -0.3, 38.2], [-1.82, 7.79, 38.2], [-3.53, -2.04, 37.01], [-8.24, 3.39, 35.83], [-2.35, 1.35, 35.83], [-3.53, 7.46, 35.83], [-2.36, 6.1, 34.62], [-1.18, -0.01, 34.62], [-0.59, 1.68, 33.4], [-2.94, -0.34, 33.4], [-1.78, 7.8, 33.4], [-3.53, -2.04, 32.21], [-8.24, 3.38, 31.02], [-2.36, 1.34, 31.03], [-3.53, 7.46, 31.03], [-2.34, 6.13, 29.82], [-1.18, -0.03, 29.81], [-0.58, 1.68, 28.63], [-2.98, -0.37, 28.61], [-1.77, 7.81, 28.53], [-3.53, -2.04, 27.41], [-8.24, 3.34, 26.09], [-2.68, 1.52, 26.3], [-1.9, -1.34, 26.1], [-5.88, -4.08, 39.08], [-6.47, -1.02, 39.08], [-5.85, 0.64, 38.2], [-1.16, 4.79, 38.2], [-5.35, -2.39, 38.2], [-1.77, 3.05, 37.01], [-4.71, -0.68, 35.83], [-7.64, 0.33, 35.83], [-7.05, -2.72, 35.83], [-5.88, -4.08, 34.62], [-6.47, -1.02, 34.62], [-5.88, 0.67, 33.4], [-1.18, 4.75, 33.4], [-5.3, -2.38, 33.4], [-1.77, 3.05, 32.21], [-4.71, -0.68, 31.03], [-7.64, 0.33, 31.02], [-7.05, -2.72, 31.02], [-5.86, -4.11, 29.82], [-6.44, -1.01, 29.81], [-5.89, 0.66, 28.54], [-1.18, 4.75, 28.64], [-5.25, -2.41, 28.61], [-1.76, 3.05, 27.51], [-4.96, -0.97, 26.1], [-7.58, 0.35, 26.08], [-7.05, -3.08, 26.3], [-4.12, 1.01, 39.08], [-4.7, 4.07, 39.08], [-4.09, 5.73, 38.2], [-6.45, 3.77, 38.2], [-3.59, 2.7, 38.2], [-7.06, 2.03, 37.01], [-2.95, 4.41, 35.83], [-5.88, 5.42, 35.83], [-5.29, 2.37, 35.83], [-4.12, 1.01, 34.62], [-4.71, 4.07, 34.62], [-4.12, 5.76, 33.4], [-6.47, 3.73, 33.4], [-3.54, 2.71, 33.4], [-7.06, 2.03, 32.21], [-2.95, 4.41, 31.02], [-5.89, 5.42, 31.03], [-5.3, 2.37, 31.02], [-4.15, 1.01, 29.82], [-4.73, 4.08, 29.81], [-4.12, 5.81, 28.61], [-6.45, 3.72, 28.54], [-3.54, 2.7, 28.64], [-7.06, 2.03, 27.35], [-2.64, 4.6, 26.31], [-5.5, 5.36, 26.1], [-5.34, 2.41, 26.08]], "relaxed_positions_A": [[-5.29, -1.02, 7.0], [-3.53, -2.04, 7.57], [-5.3, -3.06, 9.36], [-3.53, -2.04, 11.15], [-5.3, -1.02, 11.66], [-3.53, -2.04, 13.29], [-5.29, -1.02, 13.82], [-5.29, -3.05, 15.61], [-5.29, -1.02, 17.4], [-3.53, -2.04, 17.92], [-5.3, -1.01, 19.55], [-3.53, -2.04, 20.07], [-5.35, -3.06, 21.81], [-3.53, -2.04, 23.46], [-5.13, -0.98, 24.06], [-7.06, 2.04, 7.0], [-5.3, 1.02, 7.57], [-7.06, -0.0, 9.36], [-5.29, 1.02, 11.15], [-7.06, 2.04, 11.66], [-5.29, 1.02, 13.29], [-7.05, 2.04, 13.82], [-7.05, 0.0, 15.61], [-7.05, 2.04, 17.4], [-5.29, 1.02, 17.92], [-7.05, 2.04, 19.55], [-5.28, 1.02, 20.06], [-7.09, 0.01, 21.87], [-5.37, 0.97, 23.56], [-7.05, 2.03, 24.52], [-3.53, 2.04, 7.0], [-1.77, 1.02, 7.57], [-3.53, -0.0, 9.36], [-1.77, 1.02, 11.15], [-3.53, 2.04, 11.66], [-1.76, 1.02, 13.29], [-3.53, 2.04, 13.82], [-3.53, 0.0, 15.61], [-3.53, 2.04, 17.4], [-1.76, 1.02, 17.92], [-3.51, 2.06, 19.55], [-1.77, 1.02, 20.08], [-3.5, 0.05, 21.81], [-1.63, 0.97, 23.76], [-3.79, 1.89, 24.5], [-5.29, 5.09, 7.0], [-3.53, 4.07, 7.57], [-5.3, 3.05, 9.36], [-3.53, 4.07, 11.15], [-5.3, 5.09, 11.66], [-3.53, 4.07, 13.29], [-5.29, 5.09, 13.82], [-5.29, 3.05, 15.61], [-5.29, 5.09, 17.4], [-3.53, 4.07, 17.92], [-5.29, 5.08, 19.55], [-3.52, 4.08, 20.08], [-5.28, 3.02, 21.87], [-3.63, 3.98, 23.77], [-5.41, 5.21, 24.07], [-7.06, -4.07, 7.0], [-7.06, 4.07, 7.57], [-0.0, -0.0, 9.36], [-7.06, 4.07, 11.15], [-7.06, -4.07, 11.66], [-7.05, 4.07, 13.29], [-7.05, -4.07, 13.82], [0.0, 0.0, 15.61], [-7.05, -4.07, 17.4], [-7.05, 4.07, 17.92], [-7.08, -4.07, 19.55], [-7.06, 4.08, 20.06], [-7.03, -6.08, 21.87], [-6.97, 4.01, 23.56], [-6.78, -4.24, 24.51], [-1.77, 5.09, 7.0], [-7.06, -2.04, 7.57], [-1.77, 3.05, 9.36], [-7.06, -2.04, 11.15], [-1.77, 5.09, 11.66], [-7.05, -2.04, 13.29], [-1.76, 5.09, 13.82], [-1.76, 3.05, 15.61], [-1.76, 5.09, 17.4], [-7.05, -2.04, 17.92], [-1.75, 5.07, 19.55], [-7.05, -2.04, 20.08], [-1.76, 3.06, 22.07], [-7.08, -1.89, 23.76], [-1.78, 5.42, 24.52], [-1.77, -1.02, 7.0], [-1.77, 7.13, 7.57], [-3.53, 6.11, 9.36], [-1.77, 7.13, 11.15], [-1.77, -1.02, 11.66], [-1.76, 7.13, 13.29], [-1.76, -1.02, 13.82], [-3.53, 6.11, 15.61], [-1.76, -1.02, 17.4], [-1.76, 7.13, 17.92], [-1.75, -1.01, 19.55], [-1.77, 7.12, 20.06], [-3.5, 6.06, 21.81], [-1.75, 7.23, 23.55], [-1.81, -1.2, 24.06], [-2.36, 6.1, 39.1], [-1.18, -0.01, 39.11], [-0.56, 1.65, 38.22], [-2.93, -0.3, 38.22], [-1.82, 7.79, 38.22], [-3.53, -2.04, 37.03], [-8.24, 3.39, 35.85], [-2.36, 1.35, 35.86], [-3.53, 7.46, 35.86], [-2.36, 6.1, 34.64], [-1.18, -0.01, 34.64], [-0.59, 1.68, 33.42], [-2.94, -0.34, 33.42], [-1.78, 7.8, 33.42], [-3.53, -2.05, 32.24], [-8.23, 3.37, 31.03], [-2.36, 1.34, 31.05], [-3.53, 7.46, 31.04], [-2.34, 6.12, 29.82], [-1.18, -0.03, 29.82], [-0.59, 1.68, 28.62], [-2.98, -0.35, 28.6], [-1.79, 7.81, 28.54], [-3.53, -2.04, 27.42], [-8.26, 3.31, 26.12], [-2.71, 1.49, 26.33], [-1.88, -1.32, 26.11], [-5.88, -4.08, 39.1], [-6.47, -1.02, 39.11], [-5.85, 0.64, 38.22], [-1.16, 4.79, 38.22], [-5.35, -2.39, 38.22], [-1.77, 3.05, 37.03], [-4.71, -0.68, 35.85], [-7.65, 0.33, 35.86], [-7.06, -2.72, 35.86], [-5.88, -4.08, 34.64], [-6.47, -1.03, 34.64], [-5.88, 0.66, 33.42], [-1.18, 4.75, 33.42], [-5.31, -2.38, 33.42], [-1.77, 3.05, 32.24], [-4.7, -0.68, 31.04], [-7.63, 0.33, 31.04], [-7.05, -2.72, 31.05], [-5.88, -4.1, 29.82], [-6.45, -1.01, 29.82], [-5.88, 0.65, 28.54], [-1.17, 4.75, 28.62], [-5.27, -2.41, 28.6], [-1.77, 3.05, 27.5], [-4.97, -0.96, 26.11], [-7.56, 0.35, 26.12], [-7.01, -3.11, 26.33], [-4.12, 1.01, 39.1], [-4.7, 4.07, 39.11], [-4.09, 5.73, 38.22], [-6.45, 3.77, 38.22], [-3.59, 2.7, 38.22], [-7.06, 2.03, 37.03], [-2.95, 4.41, 35.85], [-5.88, 5.42, 35.86], [-5.29, 2.37, 35.86], [-4.12, 1.01, 34.64], [-4.71, 4.07, 34.64], [-4.12, 5.76, 33.42], [-6.47, 3.73, 33.42], [-3.54, 2.71, 33.42], [-7.06, 2.03, 32.24], [-2.94, 4.41, 31.05], [-5.88, 5.43, 31.03], [-5.31, 2.38, 31.03], [-4.14, 1.02, 29.82], [-4.73, 4.08, 29.81], [-4.11, 5.8, 28.6], [-6.46, 3.74, 28.54], [-3.54, 2.71, 28.62], [-7.06, 2.03, 27.39], [-2.64, 4.65, 26.34], [-5.51, 5.34, 26.11], [-5.35, 2.43, 26.12]], "largest_force_eV_per_A": 0.074}, "run_times": ["structure search with the learned potential PET-MAD and D3 (186 atoms): 420 s on 16 vCPUs (Intel Xeon).", "r²SCAN+rVV10 potentials and edges of a bulk crystal in our DFT code (10 atoms): 7 s on 16 vCPUs (Intel Xeon).", "HSE06 band edges of a bulk crystal in our DFT code (10 atoms): 10 s on 16 vCPUs (AMD EPYC).", "r²SCAN+rVV10 relaxation of a slab in our DFT code, 5 runs (81 to 186 atoms): 38 to 865 s each on 16 vCPUs (AMD EPYC, Intel Xeon).", "r²SCAN+rVV10 single point of a slab in our DFT code, 2 runs (186 atoms): 201 to 210 s each on 60 vCPUs (AMD EPYC).", "r²SCAN+rVV10 single point of a slab in our DFT code, 3 runs (81 to 105 atoms): 96 to 230 s each on 16 vCPUs (AMD EPYC, Intel Xeon)."]}